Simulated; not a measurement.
{"formula": "Cs2Au2ZrTe4", "space_group": "C222", "property": "effective masses", "method": {"name": "r²SCAN+rVV10 without spin–orbit coupling or phonons, as the bare bands' conductivity masses, averaged over each edge's carriers at 300 K", "program": "The DFT code and BoltzTraP2 26.3.1", "known_error": "In our tests against HSE06 with spin–orbit coupling, r²SCAN's mean masses were 8% off for the electrons of 12 semiconductors and 13% off for the holes of nine, which were mostly too light."}, "notes": ["A carrier's mass is the harmonic mean over directions.", "The distance to the next band is the least at one k-point, among the states within 0.1 eV of the edge.", "Coordinates of k are in the reciprocal axes of the conventional cell.", "The remaining notes are on the crystal's structure and ground state.", "The gap in r²SCAN+rVV10 is typically 20 to 30% too narrow, by our tests."], "values": {"electron_mass_mₑ": 0.58, "electron_masses_by_direction_mₑ": {"along a": 0.37, "along c": 0.53, "along b": 1.8}, "electron_density_of_states_mass_mₑ": 0.66, "effective_density_of_conduction_states_at_300_K_per_cm3": 1.3e+19, "conduction_bottom_at": "zone-boundary point k = (0, 1, 0)", "distance_to_the_next_conduction_band_eV": 0.59, "hole_mass_mₑ": 0.93, "hole_masses_by_direction_mₑ": {"along b": 0.58, "along a": 1.1, "along c": 1.7}, "hole_density_of_states_mass_mₑ": 1.4, "effective_density_of_valence_states_at_300_K_per_cm3": 4e+19, "valence_top_at": "zone-boundary point k = (0, 0, 0.5)", "distance_to_the_next_valence_band_eV": 0.19}, "structure": {"cell": {"a": 6.422, "b": 15.249, "c": 6.422}, "sites": [["Cs", "4k", 0.25, 0.25, 0.2559], ["Au", "2a", 0, 0, 0], ["Au", "2c", 0.5, 0, 0.5], ["Zr", "2b", 0, 0.5, 0], ["Te", "8l", 0.2488, 0.3949, 0.752]], "relaxed_in": "r²SCAN+rVV10", "starting_structure": "a guess, made by putting other elements into another crystal's structure, and relaxing or resizing it with learned potentials"}, "ground_state": {"method": "r²SCAN+rVV10", "program": "dft", "energy_above_hull_meV_per_atom": 0, "magnetic_order": "none"}, "run_times": {"this_property": ["r²SCAN+rVV10 single point with band energies (9 atoms, 36 k-points, bands at 42 k-points): 34 s on 4 vCPUs (Intel Xeon).", "r²SCAN+rVV10 single point with band energies, 5 runs (9 atoms, 36 k-points): from 13 s (bands at 69 k-points) to 37 s (bands at 320 k-points) on 16 vCPUs (Intel Xeon), summing to 2.6 min.", "BoltzTraP2, band interpolation and Boltzmann transport (9 atoms, 4 bands, 568 irreducible k-points): 14 s on 4 vCPUs (Intel Xeon).", "Together these used 44 vCPU-minutes."]}}